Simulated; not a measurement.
{"formula": "Y3AsO7", "space_group": "Cmcm", "property": "elastic stiffness", "method": {"name": "r²SCAN, from the stresses under strains of about 1% with the atoms relaxed, at 0 K", "program": "dft", "known_error": "In our tests of r²SCAN on semiconductors and insulators without moments, the bulk modulus was typically 6% from the measured one (167 crystals), and the shear modulus 4%, mostly too high (57)."}, "notes": ["The constants are the independent ones, in Voigt's notation, with x along a and y in the plane of a and b.", "The first three moduli are a polycrystal's, as Hill's means of Reuss's and Voigt's bounds, and they give the sound speeds and the Debye temperature. The hydrostatic bulk modulus is a single crystal's, in the limit of zero pressure. The minimum conductivity is Cahill's estimate of what vibrations alone would carry in the same solid fully disordered, at high temperature, and isn't the crystal's.", "An elastically stable crystal can still have unstable vibrations.", "The remaining notes are on the crystal's structure and ground state.", "The gap in r²SCAN is typically 20 to 30% too narrow, by our tests."], "values": {"bulk_modulus_GPa": 179, "shear_modulus_GPa": 100, "young_modulus_GPa": 254, "poisson_ratio": 0.26, "elastically_stable": true, "elastic_constants_GPa": {"C11": 287, "C12": 109, "C13": 111, "C22": 319, "C23": 128, "C33": 313, "C44": 120, "C55": 111, "C66": 84.5}, "density_g_per_cm3": 5.53, "hydrostatic_bulk_modulus_GPa": 179, "bulk_modulus_bounds_GPa": [179, 179], "shear_modulus_bounds_GPa": [99.6, 101], "universal_anisotropy_index": 0.09, "bulk_over_shear_modulus": 1.78, "young_moduli_along_x_y_z_GPa": [233, 251, 244], "linear_compressibilities_along_x_y_z_per_TPa": [2.17, 1.7, 1.73], "longitudinal_sound_speed_km_per_s": 7.52, "transverse_sound_speed_km_per_s": 4.26, "mean_sound_speed_km_per_s": 4.74, "debye_temperature_K": 610, "minimum_lattice_thermal_conductivity_W_per_m_K": 1.7}, "structure": {"cell": {"a": 7.271, "b": 10.278, "c": 7.287}, "sites": [["Y", "4a", 0, 0, 0], ["Y", "8g", 0.2334, 0.2683, 0.25], ["As", "4b", 0, 0.5, 0], ["O", "4c", 0, 0.1363, 0.25], ["O", "4c", 0, 0.4428, 0.25], ["O", "4c", 0, 0.8704, 0.25], ["O", "16h", 0.183, 0.3795, 0.5289]], "relaxed_in": "r²SCAN", "starting_structure": "a guess, made by putting other elements into another crystal's structure, and relaxing or resizing it with learned potentials"}, "ground_state": {"method": "r²SCAN", "program": "dft", "energy_above_hull_meV_per_atom": 33, "magnetic_order": "none"}, "run_times": {"this_property": ["r²SCAN relaxation in a fixed cell for the elastic constants, 6 runs (22 atoms, 72 k-points): from 11 s to 15 s (both of those: 4 steps) on 16 vCPUs (AMD EPYC), summing to 75 s."]}}